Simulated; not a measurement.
{"material": "P-3m1 Ta₂C(01-11) on Fm-3m PbS(100)", "family": "metals on semiconductors and insulators", "design": {"substrate": "PbS", "film": "Ta2C", "fit": 1}, "method": "One abrupt interface between two stoichiometric slabs in vacuum, at 0 K, with the film strained to the substrate. Indices are on the axes of each space group's standard setting. Each crystal was relaxed beforehand in r²SCAN+rVV10 in VASP. The learned potential PET-MAD ranked its faces and endings, and with D3 chose the arrangement, and but for magnetic metals and some other magnets set the film's thinning and inner displacements and each slab's far face, which DFT holds as they are. r²SCAN+rVV10 in our DFT code (PAW, 480 eV, dipole correction) relaxed up to 6 Å on each side of the interface, and the same atoms of each slab alone, for up to three pairs of endings. The values are those of the pair with the highest work of separation less the cost of its two cuts, which is the potential's less what the bare slabs gain in DFT. Band edges are those of the unstrained bulk crystals in HSE06, plus any spin–orbit shift, lined up by the atoms' potentials in each slab's middle, and followed to the interface along any field there. The spin–orbit shifts of PbS are HSE06's own, on that build. They're how far the whole zone's edges move, against the mean potential, when the coupling is turned on.", "check_against_measurements": {"summary": "The barriers were compared with published measurements on 249 pairs, whatever face was measured and with a pair's two barriers related by its measured gap, and were 0.45 eV off for electrons and 0.53 for holes (root mean square), with the largest misses on wide gaps. Their differences between two substrates under one metal beat predicting none, though for electrons only narrowly without the gaps of over 5 eV, but those between two metals on one substrate didn't: they were 0.44 eV off against 0.38, though 70% of those measured at 0.2 eV or more had the right sign. The works were compared with those of 62 pairs, mostly from liquid drops on ceramics or glass and then raised by 28% (the median by which the solid metals' calculated surface energies exceed their liquids' measured surface tensions), and were 0.76 J/m² too high on average, most of all on nitrides, SiC and diamond, and their differences were worse than predicting none (1.04 against 0.54 J/m²). The dipole is unchecked. Where two metals' barriers were calculated to differ by 0.65 eV or more, the measured difference was typically a third of that, so a ranking of metals is the calculation's, and may not hold in real contacts. The 25 electron barriers that were calculated at 0.6 eV or less, with 1.5 eV or more for holes, were 0.5 eV too low on average. About a fifth of the library was added after this comparison: most of its magnets, ordered alloys and semimetals, every crystal of over 24 atoms, and those with Pr, Nd or a noble gas. Eleven electron barriers with those metals, seven of them Cr's, were then 0.77 eV off, or 0.43 without Cr on BN, which was 2.2 eV too low. Three more were stopped unfinished.", "properties": {"electron barrier": {"bar": "missed, with an error in a change of substrate of 0.63 eV, against a bar of 0.40 and 1.31 for predicting no change", "least_change_taken_as_resolved": "0.65 eV"}, "hole barrier": {"bar": "missed, with an error in a change of substrate of 0.80 eV, against a bar of 0.40 and 1.71 for predicting no change", "least_change_taken_as_resolved": "0.8 eV"}}, "failed": {"a barrier's change between two metals on one substrate": "an error of 0.44 eV, against a bar of 0.40 and 0.38 for predicting no change", "work of separation": "an error in a change of 1.04 J/m², against a bar of 0.45 and 0.54 for predicting no change"}}, "known_limit": "Against measurements of liquid metals on crystals with a gap, this method's works of separation did worse than predicting no change. They are those of ideal, clean faces, and can be many times the measured ones, above all on diamond, SiC and nitrides. Our DFT code often warns that a k-mesh, which is shifted off Γ, lacks the crystal's symmetry. For 107 bulk crystals with that warning, the HSE06 gaps were within 0.1 eV of VASP's. Its effect on the slabs is untested.", "warnings": ["Nothing tests how far the two crystals would react in time, or whether this interface could be grown. Other faces, endings or oxygen contents can give very different values."], "caution": "Some of these results are doubtful; see the notes after them.", "substrate": {"formula": "PbS", "space_group": "Fm-3m", "lattice_lengths_A": [5.944, 5.944, 5.944], "face": "(100)", "cells_in_the_ending": 1, "outer_planes_before_relaxing": "PbS, PbS at 3.0 Å", "on_the_relaxed_bare_face": "each element's outermost atom lies at a depth of 0.0 Å for Pb and 0.0 Å for S", "hse06_gap_eV": 0.3, "r2scan_rvv10_gap_without_spin_orbit_coupling_eV": 0.59, "spin_orbit_coupling_included": true, "bare_ionisation_energy_eV": 4.4, "bare_electron_affinity_eV": 4.1}, "film": {"formula": "Ta2C", "space_group": "P-3m1", "lattice_lengths_A": [3.103, 3.103, 4.935], "face": "(01-11)", "cells_in_the_ending": 1, "outer_planes_before_relaxing": "TaC, Ta at 0.4 Å, TaC at 2.5 Å, Ta at 2.7 Å", "on_the_relaxed_bare_face": "each element's outermost atom lies at a depth of 0.0 Å for C and 0.1 Å for Ta", "note": "The lattice lengths are the unstrained crystal's, and the bare levels the strained film's.", "bare_work_function_eV": 4.53}, "fit": "3 cells of Ta₂C(01-11) on 3 of PbS(100), with [11-2-3] along [001], in 53.0 Å² and 93 atoms; the film is strained by +3.5% and −2.1% in the plane and −0.5% along its normal", "values": {"electron_barrier_eV": null, "hole_barrier_eV": null, "work_of_separation_J_per_m2": 2.01, "shortest_distance_across_A": 2.47, "interface_dipole_eV": null}, "standard_errors": {"electron_barrier_eV": null, "hole_barrier_eV": null, "interface_dipole_eV": null}, "definitions": {"electron_barrier_eV": "The substrate's conduction edge less the Fermi level.", "hole_barrier_eV": "The Fermi level less the substrate's valence edge.", "work_of_separation_J_per_m2": "The energy to part the interface into two relaxed slabs, with the film still strained.", "shortest_distance_across_A": "The shortest distance between an atom of the substrate and one of the film.", "interface_dipole_eV": "How far joining raises the film's levels against the substrate's, from where a common vacuum level puts them.", "standard_errors": "Rough allowances for tied endings, a field in a slab, charge in r²SCAN's bands or a semimetal's gap on the k-mesh. They aren't statistical, and leave out the method's own error."}, "search": ["the learned potential PET-MAD, with D3's dispersion, relaxed 32 placings, and has a work of separation of 2.05 J/m² for this one", "PbS ends, before relaxing and in one cell of its face, in PbS, PbS at 3.0 Å", "Ta₂C ends, before relaxing and in one cell of its face, in TaC, Ta at 0.4 Å, TaC at 2.5 Å, Ta at 2.7 Å"], "other_endings": [], "bonding": "shortest distance across 2.47 Å (Ta–S, the film's atom first); contacts within 1.17 times their covalent radii and 0.7 Å of both atoms' shortest: Ta–S 15.1 per nm² at 2.47–2.83 Å, Ta–Pb 7.5 per nm² at 3.09–3.40 Å", "structure": {"cell_A": [[4.203, 4.203, 0.0], [-8.407, 4.203, 0.0], [0.0, 0.0, 46.08]], "symbols": "Pb S Pb S Pb S Pb S Pb S Pb S Pb S Pb S Pb S Pb S Pb S Pb S Pb S Pb S Pb S Pb S Pb S Pb S Pb S Pb S Pb S Pb S Pb S Pb S Ta C Ta Ta C Ta Ta C Ta Ta C Ta Ta C Ta Ta C Ta Ta C Ta Ta C Ta Ta C Ta Ta C Ta Ta C Ta Ta C Ta Ta C Ta Ta C Ta Ta C Ta", "substrate_atoms": 48, "positions_from_the_learned_potential_A": [[-2.1, 6.31, 6.51], [-4.2, 4.21, 6.56], [-4.2, 4.2, 9.33], [-2.1, 6.3, 9.29], [-2.1, 6.3, 12.44], [-4.2, 4.2, 12.44], [-4.2, 4.2, 15.42], [-2.1, 6.3, 15.42], [-2.1, 6.3, 18.39], [-4.2, 4.2, 18.39], [-4.2, 4.2, 21.36], [-2.1, 6.3, 21.36], [-2.13, 6.27, 24.24], [-4.1, 4.23, 24.11], [-4.68, 4.44, 27.39], [-2.88, 6.84, 27.77], [-6.3, 6.31, 6.51], [0.01, 0.01, 6.56], [-4.2, 8.4, 9.33], [-6.3, 6.3, 9.29], [2.1, 2.1, 12.44], [0.0, 0.0, 12.44], [-0.0, 0.0, 15.42], [2.1, 2.1, 15.42], [2.1, 2.1, 18.39], [-0.0, 0.0, 18.39], [-0.0, 0.0, 21.36], [-6.3, 6.3, 21.36], [2.11, 2.14, 24.26], [-4.31, 8.27, 24.26], [0.37, 0.83, 27.0], [2.13, 2.93, 28.37], [-2.1, 2.1, 6.51], [0.01, 4.21, 6.56], [0.0, 4.2, 9.33], [-2.1, 2.1, 9.29], [-2.1, 2.1, 12.44], [-0.0, 4.2, 12.44], [-0.0, 4.2, 15.42], [-2.1, 2.1, 15.42], [-2.1, 2.1, 18.39], [-0.0, 4.2, 18.39], [-0.0, 4.2, 21.36], [-2.1, 2.1, 21.36], [-2.19, 2.09, 24.23], [0.05, 4.22, 24.26], [-1.38, 3.64, 27.47], [0.66, 5.77, 28.38], [-7.02, 4.49, 39.51], [-3.41, 6.65, 39.57], [-4.03, 4.59, 39.27], [-3.31, 6.74, 37.25], [-3.95, 4.65, 37.15], [-6.01, 5.36, 36.99], [-3.76, 4.73, 34.97], [-5.81, 5.43, 34.8], [-6.46, 3.33, 34.63], [-5.62, 5.5, 32.59], [-6.28, 3.41, 32.43], [-2.73, 5.51, 32.35], [-6.17, 3.43, 30.21], [-2.54, 5.54, 30.19], [-4.48, 6.35, 29.9], [-0.02, 3.09, 39.51], [-0.61, 1.04, 39.57], [2.97, 3.19, 39.27], [-0.5, 1.13, 37.25], [3.05, 3.24, 37.15], [0.99, 3.96, 36.99], [3.24, 3.33, 34.97], [1.19, 4.03, 34.8], [0.54, 1.93, 34.63], [1.39, 4.11, 32.59], [0.73, 2.0, 32.45], [-4.12, 8.31, 32.31], [0.85, 2.06, 30.3], [-8.13, 4.23, 30.11], [2.49, 4.93, 29.86], [-1.42, 5.9, 39.51], [-2.01, 3.84, 39.57], [-2.63, 1.79, 39.27], [-1.9, 3.94, 37.25], [-2.55, 1.84, 37.15], [-4.61, 2.56, 36.99], [-2.36, 1.93, 34.97], [-4.41, 2.63, 34.8], [-0.86, 4.73, 34.63], [-4.23, 2.71, 32.6], [-0.68, 4.8, 32.47], [-1.32, 2.69, 32.32], [-0.57, 4.85, 30.33], [-1.16, 2.79, 30.06], [-3.19, 3.52, 30.0]], "relaxed_positions_A": [[-2.1, 6.31, 6.51], [-4.2, 4.21, 6.56], [-4.2, 4.2, 9.33], [-2.1, 6.3, 9.29], [-2.1, 6.3, 12.44], [-4.2, 4.2, 12.44], [-4.2, 4.2, 15.42], [-2.1, 6.3, 15.42], [-2.1, 6.3, 18.39], [-4.2, 4.2, 18.39], [-4.2, 4.2, 21.36], [-2.1, 6.3, 21.36], [-2.13, 6.28, 24.25], [-4.13, 4.23, 24.12], [-4.63, 4.43, 27.4], [-2.9, 6.82, 27.72], [-6.3, 6.31, 6.51], [0.01, 0.01, 6.56], [-4.2, 8.4, 9.33], [-6.3, 6.3, 9.29], [2.1, 2.1, 12.44], [0.0, 0.0, 12.44], [0.0, 0.0, 15.42], [2.1, 2.1, 15.42], [2.1, 2.1, 18.39], [0.0, 0.0, 18.39], [0.0, 0.0, 21.36], [-6.3, 6.3, 21.36], [2.11, 2.13, 24.25], [-4.27, 8.32, 24.24], [0.39, 0.82, 27.01], [2.13, 2.91, 28.38], [-2.1, 2.1, 6.51], [0.01, 4.21, 6.56], [0.0, 4.2, 9.33], [-2.1, 2.1, 9.29], [-2.1, 2.1, 12.44], [0.0, 4.2, 12.44], [0.0, 4.2, 15.42], [-2.1, 2.1, 15.42], [-2.1, 2.1, 18.39], [0.0, 4.2, 18.39], [0.0, 4.2, 21.36], [-2.1, 2.1, 21.36], [-2.2, 2.09, 24.23], [0.05, 4.24, 24.23], [-1.41, 3.75, 27.49], [0.66, 5.8, 28.39], [-7.02, 4.47, 39.52], [-3.41, 6.62, 39.58], [-4.03, 4.57, 39.29], [-3.31, 6.71, 37.27], [-3.96, 4.62, 37.17], [-6.01, 5.33, 37.01], [-3.76, 4.71, 34.98], [-5.81, 5.4, 34.81], [-6.46, 3.3, 34.64], [-5.62, 5.49, 32.62], [-6.28, 3.4, 32.45], [-2.74, 5.49, 32.35], [-6.16, 3.42, 30.26], [-2.52, 5.56, 30.2], [-4.49, 6.32, 29.9], [-0.02, 3.07, 39.52], [-0.61, 1.01, 39.58], [2.97, 3.16, 39.29], [-0.5, 1.1, 37.27], [3.05, 3.22, 37.17], [0.99, 3.93, 37.01], [3.24, 3.3, 34.98], [1.19, 4.0, 34.81], [0.54, 1.9, 34.64], [1.4, 4.11, 32.62], [0.73, 1.99, 32.46], [-4.13, 8.28, 32.3], [0.87, 2.07, 30.33], [-8.12, 4.24, 30.1], [2.49, 4.91, 29.87], [-1.42, 5.87, 39.52], [-2.01, 3.82, 39.58], [-2.63, 1.76, 39.29], [-1.91, 3.91, 37.27], [-2.55, 1.82, 37.17], [-4.61, 2.53, 37.01], [-2.36, 1.9, 34.98], [-4.41, 2.6, 34.81], [-0.86, 4.7, 34.64], [-4.22, 2.71, 32.63], [-0.68, 4.78, 32.48], [-1.32, 2.67, 32.32], [-0.55, 4.88, 30.36], [-1.12, 2.81, 30.08], [-3.18, 3.51, 30.02]], "largest_force_eV_per_A": 0.043}, "notes_on_the_results": {"warnings": ["Spin–orbit coupling may close or invert PbS's gap, so its edges may be out by a few tenths of an eV.", "The Fermi level has reached r²SCAN's own conduction band, whose carriers hold it back, so the barriers are less sure. The edges are read just behind the relaxed atoms.", "The joined cell has rearranged, moving an atom of S in PbS by 1.9 Å, and another search could end elsewhere.", "The comparison with measurements had no search of the whole zone, and took every spin–orbit shift from r²SCAN, so it doesn't test how the edges of PbS are found here."], "why_null": "Values of electron_barrier_eV, hole_barrier_eV and interface_dipole_eV that aren't known to be sound are left out."}, "run_times": ["structure search with the learned potential PET-MAD and D3 (93 atoms): 135 s on 16 vCPUs (AMD EPYC).", "r²SCAN+rVV10 potentials and edges of a bulk crystal in our DFT code (2 atoms): 5 s on 16 vCPUs (AMD EPYC).", "HSE06 band edges of a bulk crystal in our DFT code (2 atoms): 8 s on 16 vCPUs (AMD EPYC).", "r²SCAN+rVV10 relaxation of a slab in our DFT code, 3 runs (45 to 93 atoms): 27 to 228 s each on 16 vCPUs (AMD EPYC, Intel Xeon).", "r²SCAN+rVV10 single point of a slab in our DFT code, 3 runs (45 to 93 atoms): 38 to 189 s each on 16 vCPUs (AMD EPYC).", "HSE06 band edges of PbS, at listed points and over the zone, in our DFT code (2 atoms): 9 s on 16 vCPUs (AMD EPYC).", "HSE06 band edges of PbS over the zone, without and with spin–orbit coupling, each started from r²SCAN, in our DFT code (2 atoms): 54 s on 16 vCPUs (Intel Xeon)."]}